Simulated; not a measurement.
{"formula": "BaCu3Si", "space_group": "P4/nmm", "property": "Bader charges", "method": {"name": "r²SCAN, with Bader's analysis of the density", "program": "our DFT code", "known_error": "In our tests on over 100 crystals, our DFT code's and VASP's mean charges of an element differed by 0.01 e in the median, and by about 0.3 e at most, in perchlorates, where our DFT code's match a calculation with all the electrons."}, "notes": ["Sites are numbered by element in the order of the structure's list, and are given only where an element's atoms differ by 0.05 e or more.", "A Bader charge is not an oxidation state: in a salt it's usually smaller, and in an alloy it also counts how the atoms share the space.", "Our own script averages the atoms' charges, and gives any maximum of the density on a bond between two like atoms of a non-metal or metalloid to those atoms.", "Electrons between the atoms, as in an electride, count as an atom's unless the density has a maximum there."], "values": {"mean_charges_e": {"Ba": 1.21, "Cu": -0.27, "Si": -0.41}, "charges_of_unlike_sites_e": {"Cu1": -0.33, "Cu2": -0.23}, "mean_basin_volumes_Å3": {"Ba": 24.6, "Cu": 17.1, "Si": 19.3}}, "structure": {"origin_choice": 2, "cell": {"a": 6.1, "c": 5.11}, "sites": [["Ba", "2a", 0.75, 0.25, 0], ["Cu", "2c", 0.25, 0.25, 0.2262], ["Cu", "4e", 0, 0, 0.5], ["Si", "2c", 0.25, 0.25, 0.7069]], "relaxed_in": "r²SCAN", "starting_structure": "a guess, made by putting other elements into a structure that a learned potential had relaxed, and scaling its cell"}, "ground_state": {"method": "r²SCAN", "program": "our DFT code", "energy_above_hull_meV_per_atom": 97, "magnetic_order": "none"}, "run_times": {"this_property": ["Our DFT code, r²SCAN single point with Bader charges (10 atoms, 448 k-points): 37 s on 4 vCPUs (AMD EPYC)."]}}